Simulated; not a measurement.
{"formula": "NaCmMo2O8", "space_group": "I-4", "property": "altermagnetism and spin splitting", "method": {"name": "r²SCAN", "program": "dft", "known_error": "Its classing of a given order agreed with a second analysis for all 137 antiferromagnets in our tests, so it is as sure as the calculated order and structure."}, "notes": ["The values leave out spin–orbit coupling.", "The remaining notes are on the crystal's structure and ground state.", "Nearly all the compounds of Cm from which the hull is built are copies of like elements' compounds, so a missing competing phase is likelier than usual.", "In a wide-gap oxide of Ti, V, Nb, Ta, Mo or W, the gap in r²SCAN is typically 0 to 15% below the measured edge of absorption, by our tests.", "With spin–orbit coupling a gap in r²SCAN is usually too narrow, so it needn't be nearer the real one than the gap without.", "r²SCAN can choose the wrong magnetic order, or give one to a crystal that really has none."], "values": {"is_altermagnet": false, "largest_spin_moment_within_a_sphere_μB": 6.5}, "structure": {"cell": {"a": 5.263, "c": 11.435}, "sites": [["Na", "2a", 0, 0, 0], ["Cm", "2c", 0, 0.5, 0.25], ["Mo", "2b", 0, 0, 0.5], ["Mo", "2d", 0, 0.5, 0.75], ["O", "8g", 0.1442, 0.2392, 0.4128], ["O", "8g", 0.1541, 0.7416, 0.8321]], "relaxed_in": "r²SCAN", "starting_structure": "a guess, made by putting other elements into another crystal's structure, with its cell estimated from like compounds, by learned potentials and a fit to DFT's volumes"}, "ground_state": {"method": "r²SCAN", "program": "dft", "energy_above_hull_meV_per_atom": 0, "magnetic_order": "antiferromagnetic"}, "notes_on_the_results": {"notes": ["In the calculated order, spins are opposed in all of the Cm–Cm pairs at 5.26 Å and in half at 6.82 Å. The real crystal's pattern can be another.", "It isn't an altermagnet, since a translation takes one spin's atoms to the other's, which makes the two spins' bands the same at every k-point. None of the orders that were searched is one."]}}